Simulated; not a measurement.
{"material": "I4₁/amd YSi₂(001) on P6₃mc BeO(10-10)", "family": "metals on semiconductors and insulators", "design": {"substrate": "BeO", "film": "YSi2", "fit": 1}, "method": "One abrupt interface between two stoichiometric slabs in vacuum, at 0 K, with the film strained to the substrate. Indices are on the axes of each space group's standard setting. Each crystal was relaxed beforehand in r²SCAN+rVV10 in VASP. The learned potential PET-MAD ranked its faces and endings, and with D3 chose the arrangement, and but for magnetic metals and some other magnets set the film's thinning and inner displacements and each slab's far face, which DFT holds as they are. r²SCAN+rVV10 in our DFT code (PAW, 480 eV, dipole correction) relaxed up to 6 Å on each side of the interface, and the same atoms of each slab alone, for up to three pairs of endings. The values are those of the pair with the highest work of separation less the cost of its two cuts, which is the potential's less what the bare slabs gain in DFT. Band edges are those of the unstrained bulk crystals in HSE06, plus any spin–orbit shift from r²SCAN in VASP, lined up by the atoms' potentials in each slab's middle, and followed to the interface along any field there.", "check_against_measurements": {"summary": "The barriers were compared with published measurements on 249 pairs, whatever face was measured and with a pair's two barriers related by its measured gap, and were 0.45 eV off for electrons and 0.53 for holes (root mean square), with the largest misses on wide gaps. Their differences between two substrates under one metal beat predicting none, though for electrons only narrowly without the gaps of over 5 eV, but those between two metals on one substrate didn't: they were 0.44 eV off against 0.38, though 70% of those measured at 0.2 eV or more had the right sign. The works were compared with those of 62 pairs, mostly from liquid drops on ceramics or glass and then raised by 28% (the median by which the solid metals' calculated surface energies exceed their liquids' measured surface tensions), and were 0.76 J/m² too high on average, most of all on nitrides, SiC and diamond, and their differences were worse than predicting none (1.04 against 0.54 J/m²). The dipole is unchecked. Where two metals' barriers were calculated to differ by 0.65 eV or more, the measured difference was typically a third of that, so a ranking of metals is the calculation's, and may not hold in real contacts. The 25 electron barriers that were calculated at 0.6 eV or less, with 1.5 eV or more for holes, were 0.5 eV too low on average. About a fifth of the library was added after this comparison: most of its magnets, ordered alloys and semimetals, every crystal of over 24 atoms, and those with Pr, Nd or a noble gas. Eleven electron barriers with those metals, seven of them Cr's, were then 0.77 eV off, or 0.43 without Cr on BN, which was 2.2 eV too low. Three more were stopped unfinished.", "properties": {"electron barrier": {"bar": "missed, with an error in a change of substrate of 0.63 eV, against a bar of 0.40 and 1.31 for predicting no change", "least_change_taken_as_resolved": "0.65 eV"}, "hole barrier": {"bar": "missed, with an error in a change of substrate of 0.80 eV, against a bar of 0.40 and 1.71 for predicting no change", "least_change_taken_as_resolved": "0.8 eV"}}, "failed": {"a barrier's change between two metals on one substrate": "an error of 0.44 eV, against a bar of 0.40 and 0.38 for predicting no change", "work of separation": "an error in a change of 1.04 J/m², against a bar of 0.45 and 0.54 for predicting no change"}}, "known_limit": "Against measurements of liquid metals on crystals with a gap, this method's works of separation did worse than predicting no change. They are those of ideal, clean faces, and can be many times the measured ones, above all on diamond, SiC and nitrides.", "warnings": ["Nothing tests how far the two crystals would react in time, or whether this interface could be grown. Other faces, endings or oxygen contents can give very different values."], "substrate": {"formula": "BeO", "space_group": "P6_3mc", "lattice_lengths_A": [2.689, 2.689, 4.366], "face": "(10-10)", "cells_in_the_ending": 1, "outer_planes_before_relaxing": "BeO, BeO at 0.8 Å, BeO at 2.3 Å", "on_the_relaxed_bare_face": "each element's outermost atom lies at a depth of 0.0 Å for O and 0.2 Å for Be", "hse06_gap_eV": 9.59, "r2scan_rvv10_gap_without_spin_orbit_coupling_eV": 8.51, "spin_orbit_coupling_included": false, "bare_ionisation_energy_eV": 8.47, "bare_electron_affinity_eV": -1.12}, "film": {"formula": "YSi2", "space_group": "I4_1/amd", "lattice_lengths_A": [3.953, 3.953, 14.593], "face": "(001)", "cells_in_the_ending": 1, "outer_planes_before_relaxing": "Si, Y at 1.2 Å, Si at 2.4 Å", "on_the_relaxed_bare_face": "each element's outermost atom lies at a depth of 0.0 Å for Si and 1.1 Å for Y", "note": "The lattice lengths are the unstrained crystal's, and the bare levels the strained film's.", "bare_work_function_eV": 4.58}, "fit": "3 cells of YSi₂(001) on 4 of BeO(10-10), with [1-10] along [1-210], in 47.0 Å² and 148 atoms; the film is strained by +4.1% and −3.8% in the plane and +0.1% along its normal", "values": {"electron_barrier_eV": 4.84, "hole_barrier_eV": 4.76, "work_of_separation_J_per_m2": 0.44, "shortest_distance_across_A": 2.06, "interface_dipole_eV": 0.86}, "standard_errors": {}, "definitions": {"electron_barrier_eV": "The substrate's conduction edge less the Fermi level.", "hole_barrier_eV": "The Fermi level less the substrate's valence edge.", "work_of_separation_J_per_m2": "The energy to part the interface into two relaxed slabs, with the film still strained.", "shortest_distance_across_A": "The shortest distance between an atom of the substrate and one of the film.", "interface_dipole_eV": "How far joining raises the film's levels against the substrate's, from where a common vacuum level puts them."}, "search": ["the learned potential PET-MAD, with D3's dispersion, relaxed 32 placings, and has a work of separation of 0.73 J/m² for this one", "BeO ends, before relaxing and in one cell of its face, in BeO, BeO at 0.8 Å, BeO at 2.3 Å", "YSi₂ ends, before relaxing and in one cell of its face, in Si, Y at 1.2 Å, Si at 2.4 Å"], "other_endings": [], "bonding": "shortest distance across 2.06 Å (Si–O, the film's atom first); contacts within 1.17 times their covalent radii and 0.7 Å of both atoms' shortest: Si–O 2.1 per nm² at 2.06 Å, Y–O 2.1 per nm² at 2.78 Å", "structure": {"cell_A": [[-5.377, 0.0, 0.0], [-2.689, -8.732, 0.0], [0.0, 0.0, 43.2]], "symbols": "Be O Be O Be O Be O Be O Be O Be O Be O Be O Be O Be O Be O Be O Be O Be O Be O Be O Be O Be O Be O Be O Be O Be O Be O Be O Be O Be O Be O Be O Be O Be O Be O Be O Be O Be O Be O Be O Be O Be O Be O Be O Be O Be O Be O Be O Be O Be O Be O Be O Be O Be O Be O Be O Be O Be O Be O Si Y Si Si Y Si Si Y Si Si Y Si Si Y Si Si Y Si Si Y Si Si Y Si Si Y Si Si Y Si Si Y Si Si Y Si", "substrate_atoms": 112, "positions_from_the_learned_potential_A": [[-2.69, -0.14, 6.96], [-2.69, -1.62, 6.74], [-4.03, -2.17, 7.37], [-4.04, -3.83, 7.44], [-4.03, -0.02, 9.06], [-4.03, -1.64, 9.03], [-2.69, -2.17, 9.78], [-2.69, -3.83, 9.79], [-2.69, -0.0, 11.35], [-2.69, -1.65, 11.35], [-4.03, -2.18, 12.12], [-4.03, -3.83, 12.12], [-4.03, -0.0, 13.67], [-4.03, -1.65, 13.67], [-2.69, -2.18, 14.45], [-2.69, -3.83, 14.45], [-2.69, -0.0, 16.0], [-2.69, -1.65, 16.0], [-4.03, -2.18, 16.78], [-4.03, -3.83, 16.78], [-6.72, -8.73, 18.31], [-4.03, -1.65, 18.34], [-5.38, -2.2, 19.04], [-5.38, -3.83, 19.11], [-5.34, -8.72, 20.66], [-2.69, -1.63, 20.65], [-4.03, -2.26, 21.21], [-4.03, -3.76, 21.38], [-5.38, -0.14, 6.96], [-5.38, -1.62, 6.74], [-1.35, -2.17, 7.37], [-1.35, -3.83, 7.44], [-1.34, -0.02, 9.06], [-1.35, -1.64, 9.03], [-5.38, -2.17, 9.78], [-5.38, -3.83, 9.79], [-5.38, -0.0, 11.35], [-5.38, -1.65, 11.35], [-1.34, -2.18, 12.12], [-1.34, -3.83, 12.12], [-1.34, -0.0, 13.67], [-1.34, -1.65, 13.67], [-5.38, -2.18, 14.45], [-5.38, -3.83, 14.45], [-5.38, -0.0, 16.0], [-5.38, -1.65, 16.0], [-1.34, -2.18, 16.78], [-1.34, -3.83, 16.78], [-4.03, -8.72, 18.31], [-1.34, -1.64, 18.34], [-2.69, -2.2, 19.04], [-2.68, -3.83, 19.11], [-2.73, -8.72, 20.66], [-5.38, -1.63, 20.65], [-1.34, -2.19, 21.25], [-1.34, -3.78, 21.41], [-2.69, -4.51, 6.96], [-2.69, -5.99, 6.74], [-4.03, -6.54, 7.37], [-4.04, -8.19, 7.44], [-4.03, -4.38, 9.06], [-4.03, -6.01, 9.03], [-2.69, -6.54, 9.78], [-2.69, -8.2, 9.79], [-2.69, -4.37, 11.35], [-2.69, -6.02, 11.35], [-4.03, -6.55, 12.12], [-4.03, -8.2, 12.12], [-4.03, -4.37, 13.67], [-4.03, -6.02, 13.67], [-2.69, -6.55, 14.45], [-2.69, -8.2, 14.45], [-2.69, -4.37, 16.0], [-2.69, -6.02, 16.0], [-4.03, -6.55, 16.78], [-4.03, -8.2, 16.78], [-4.03, -4.36, 18.32], [-4.03, -6.01, 18.35], [-5.37, -6.56, 19.06], [-5.38, -8.19, 19.1], [-2.72, -4.35, 20.69], [-2.69, -6.0, 20.71], [-4.03, -6.65, 21.39], [-4.03, -8.21, 21.41], [-5.38, -4.51, 6.96], [-5.38, -5.99, 6.74], [-6.72, -6.54, 7.37], [-6.72, -8.19, 7.44], [-6.72, -4.38, 9.06], [-6.72, -6.01, 9.03], [-5.38, -6.54, 9.78], [-5.38, -8.2, 9.79], [-5.38, -4.37, 11.35], [-5.38, -6.02, 11.35], [-6.72, -6.55, 12.12], [-6.72, -8.2, 12.12], [-6.72, -4.37, 13.67], [-6.72, -6.02, 13.67], [-5.38, -6.55, 14.45], [-5.38, -8.2, 14.45], [-5.38, -4.37, 16.0], [-5.38, -6.02, 16.0], [-6.72, -6.55, 16.78], [-6.72, -8.2, 16.78], [-1.34, -4.36, 18.32], [-6.72, -6.01, 18.35], [-2.7, -6.56, 19.06], [-2.69, -8.19, 19.1], [-5.35, -4.35, 20.69], [-5.37, -6.0, 20.71], [-6.72, -6.62, 21.18], [-6.72, -8.17, 21.39], [-2.69, -4.55, 36.46], [-2.69, -1.64, 35.36], [-2.68, -4.56, 34.17], [-4.03, -3.11, 32.93], [-1.34, -3.1, 31.73], [-4.03, -3.1, 30.61], [-2.69, -1.64, 29.36], [-2.68, -4.54, 28.22], [-2.69, -1.62, 27.03], [-1.35, -3.03, 25.76], [-4.05, -3.01, 24.49], [-1.36, -3.41, 23.34], [-5.38, -7.46, 36.46], [-5.38, -4.56, 35.36], [-5.37, -7.47, 34.17], [-6.72, -6.02, 32.93], [-4.03, -6.01, 31.73], [-6.72, -6.01, 30.61], [-5.38, -4.55, 29.36], [-5.39, -7.48, 28.23], [-5.37, -4.46, 27.04], [-4.04, -6.05, 25.92], [-6.73, -6.0, 24.84], [-4.04, -5.9, 23.68], [-5.38, -1.64, 36.46], [-2.69, -7.47, 35.36], [-5.37, -1.65, 34.17], [-1.34, -0.2, 32.93], [-4.03, -0.19, 31.73], [-1.34, -0.19, 30.61], [-2.69, -7.46, 29.36], [-5.38, -1.65, 28.24], [-2.7, -7.58, 27.04], [-4.01, -0.22, 25.73], [-1.34, -0.23, 24.3], [-6.72, -8.64, 23.31]], "relaxed_positions_A": [[-2.69, -0.14, 6.96], [-2.69, -1.62, 6.74], [-4.03, -2.17, 7.37], [-4.04, -3.83, 7.44], [-4.03, -0.02, 9.06], [-4.03, -1.64, 9.03], [-2.69, -2.17, 9.78], [-2.69, -3.83, 9.79], [-2.69, -0.0, 11.35], [-2.69, -1.65, 11.35], [-4.03, -2.18, 12.12], [-4.03, -3.83, 12.12], [-4.03, -0.0, 13.67], [-4.03, -1.65, 13.67], [-2.69, -2.18, 14.45], [-2.69, -3.83, 14.45], [-2.69, -0.0, 16.0], [-2.69, -1.65, 16.0], [-4.03, -2.18, 16.78], [-4.03, -3.83, 16.78], [-6.72, -8.72, 18.35], [-4.03, -1.64, 18.34], [-5.38, -2.19, 19.07], [-5.37, -3.83, 19.07], [-5.34, -8.71, 20.73], [-2.68, -1.62, 20.68], [-4.03, -2.27, 21.2], [-4.03, -3.77, 21.33], [-5.38, -0.14, 6.96], [-5.38, -1.62, 6.74], [-1.35, -2.17, 7.37], [-1.35, -3.83, 7.44], [-1.34, -0.02, 9.06], [-1.35, -1.64, 9.03], [-5.38, -2.17, 9.78], [-5.38, -3.83, 9.79], [-5.38, -0.0, 11.35], [-5.38, -1.65, 11.35], [-1.34, -2.18, 12.12], [-1.34, -3.83, 12.12], [-1.34, -0.0, 13.67], [-1.34, -1.65, 13.67], [-5.38, -2.18, 14.45], [-5.38, -3.83, 14.45], [-5.38, -0.0, 16.0], [-5.38, -1.65, 16.0], [-1.34, -2.18, 16.78], [-1.34, -3.83, 16.78], [-4.03, -8.72, 18.34], [-1.34, -1.64, 18.33], [-2.68, -2.19, 19.07], [-2.69, -3.83, 19.07], [-2.72, -8.71, 20.73], [-5.38, -1.62, 20.68], [-1.34, -2.28, 21.29], [-1.34, -3.81, 21.3], [-2.69, -4.51, 6.96], [-2.69, -5.99, 6.74], [-4.03, -6.54, 7.37], [-4.04, -8.19, 7.44], [-4.03, -4.38, 9.06], [-4.03, -6.01, 9.03], [-2.69, -6.54, 9.78], [-2.69, -8.2, 9.79], [-2.69, -4.37, 11.35], [-2.69, -6.02, 11.35], [-4.03, -6.55, 12.12], [-4.03, -8.2, 12.12], [-4.03, -4.37, 13.67], [-4.03, -6.02, 13.67], [-2.69, -6.55, 14.45], [-2.69, -8.2, 14.45], [-2.69, -4.37, 16.0], [-2.69, -6.02, 16.0], [-4.03, -6.55, 16.78], [-4.03, -8.2, 16.78], [-4.03, -4.35, 18.33], [-4.03, -6.01, 18.33], [-5.36, -6.55, 19.09], [-5.37, -8.19, 19.12], [-2.7, -4.34, 20.7], [-2.7, -6.01, 20.69], [-4.03, -6.61, 21.42], [-4.03, -8.18, 21.49], [-5.38, -4.51, 6.96], [-5.38, -5.99, 6.74], [-6.72, -6.54, 7.37], [-6.72, -8.19, 7.44], [-6.72, -4.38, 9.06], [-6.72, -6.01, 9.03], [-5.38, -6.54, 9.78], [-5.38, -8.2, 9.79], [-5.38, -4.37, 11.35], [-5.38, -6.02, 11.35], [-6.72, -6.55, 12.12], [-6.72, -8.2, 12.12], [-6.72, -4.37, 13.67], [-6.72, -6.02, 13.67], [-5.38, -6.55, 14.45], [-5.38, -8.2, 14.45], [-5.38, -4.37, 16.0], [-5.38, -6.02, 16.0], [-6.72, -6.55, 16.78], [-6.72, -8.2, 16.78], [-1.34, -4.36, 18.34], [-6.72, -6.02, 18.34], [-2.7, -6.55, 19.09], [-2.7, -8.19, 19.12], [-5.37, -4.34, 20.7], [-5.37, -6.01, 20.69], [-6.72, -6.61, 21.21], [-6.72, -8.15, 21.4], [-2.7, -4.2, 36.59], [-2.7, -1.29, 35.49], [-2.69, -4.2, 34.3], [-4.04, -2.75, 33.06], [-1.35, -2.74, 31.86], [-4.04, -2.74, 30.74], [-2.7, -1.29, 29.49], [-2.7, -4.2, 28.37], [-2.71, -1.18, 27.18], [-1.31, -2.6, 26.02], [-4.02, -2.7, 24.85], [-1.34, -2.86, 23.75], [-5.39, -7.11, 36.59], [-5.38, -4.2, 35.49], [-5.38, -7.11, 34.3], [-6.73, -5.66, 33.06], [-4.04, -5.66, 31.86], [-6.73, -5.65, 30.74], [-5.39, -4.2, 29.49], [-5.39, -7.1, 28.38], [-5.38, -4.18, 27.17], [-4.06, -5.73, 25.98], [-6.75, -5.62, 24.89], [-4.05, -5.47, 23.71], [-5.39, -1.28, 36.59], [-2.7, -7.11, 35.49], [-5.38, -1.29, 34.3], [-1.35, 0.16, 33.06], [-4.04, 0.17, 31.86], [-1.35, 0.17, 30.74], [-2.7, -7.11, 29.49], [-5.38, -1.27, 28.4], [-2.71, -7.18, 27.17], [-4.04, 0.19, 25.85], [-1.35, 0.21, 24.25], [-6.73, -8.45, 23.44]], "largest_force_eV_per_A": 0.071}, "run_times": ["structure search with the learned potential PET-MAD and D3 (148 atoms): 272 s on 16 vCPUs (Intel Xeon).", "r²SCAN+rVV10 potentials and edges of a bulk crystal in our DFT code (4 atoms): 3 s on 16 vCPUs (AMD EPYC).", "HSE06 band edges of a bulk crystal in our DFT code (4 atoms): 4 s on 16 vCPUs (AMD EPYC).", "r²SCAN+rVV10 relaxation of a slab in our DFT code, 3 runs (36 to 148 atoms): 68 to 538 s each on 16 vCPUs (Intel Xeon).", "r²SCAN+rVV10 single point of a slab in our DFT code, 3 runs (36 to 148 atoms): 39 to 190 s each on 16 vCPUs (Intel Xeon)."]}